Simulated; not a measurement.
{"formula": "Rb2Ta(IO3)6", "space_group": "R-3", "property": "orbital make-up of the electronic states", "method": {"name": "r²SCAN, with Löwdin's projections of the states", "program": "our DFT code", "known_error": "In our tests on 61 crystals, our DFT code and VASP agreed within 0.05 eV on a centre and 1 point on a share nine times in ten, but another choice of orbitals often changes a share by 10 to 60% of itself, and typically moves a centre by 0.1 eV, or by 0.3 for an early metal's d and 0.7 for a metal's p."}, "notes": ["Our DFT code projects the states on free atoms' orbitals, made orthogonal by Löwdin's method, and our own script averages over energy, so counts and shares are approximate.", "The values leave out spin–orbit coupling."], "caution": "The crystal's structure or ground state is in some doubt; see the notes after the results.", "values": {"filled_shells": null, "shares_at_the_fermi_level_percent": null}, "structure": {"cell": {"a": 11.535, "c": 11.52}, "sites": [["Rb", "6c", 0, 0, 0.3332], ["Ta", "3a", 0, 0, 0], ["I", "18f", 0.0152, 0.3981, 0.7766], ["O", "18f", 0.0469, 0.5787, 0.3608], ["O", "18f", 0.0651, 0.5421, 0.1247], ["O", "18f", 0.0639, 0.159, 0.1025]], "relaxed_in": "r²SCAN", "starting_structure": "a guess, made by putting other elements into another crystal's structure, and relaxing or resizing it with learned potentials"}, "ground_state": {"method": "r²SCAN", "program": "our DFT code", "energy_above_hull_meV_per_atom": 45, "magnetic_order": "none"}, "notes_on_the_results": {"notes": ["A run for this analysis departs from the ground state's: a moment differs by 0.20 μB. So one of the two isn't converged, or they are in different states. For that reason its figures, which follow, don't count as the crystal's values. Filled states per atom, of the shells that this analysis covers, with their centre, and in brackets their mean energies around the 10% and the 90% mark: Rb 4p, 6.0 electrons at −11.54 eV (−11.75 to −11.35); Ta 5d, 2.3 electrons at −7.02 eV (−9.81 to −3.07); I 5p, 2.2 electrons at −8.11 eV (−9.68 to −4.43); O 2p, 4.8 electrons at −5.55 eV (−8.73 to −3.94). Energies are from the Fermi level, and states are counted down to −12 eV, or −17 for Rb 4p. A shell may have gaps between its marks, and a little weight in a distant band can pull either one far out.", "A run for this analysis departs from the ground state's: a moment differs by 0.20 μB. So one of the two isn't converged, or they are in different states. For that reason its figures, which follow, don't count as the crystal's values. States at the Fermi level, per eV and per atom of each element: Ta 5d 1.161, I 5p 0.488 and O 2p 0.076. So the states there are 19% Ta 5d, 47% I 5p, 22% O 2p and 12% in other orbitals. All the states, of both spins, per eV and atom: 0.230 at the Fermi level. Below it they average 0.123 over 0.3 eV and 0.025 over 1.5 eV, and above it 0.230 and 0.331. Within 1.5 eV of the Fermi level, and averaged over about 0.1 eV, that density is highest (0.67) at the upper end of that range. Unaveraged, it is under 0.002, as in a gap or a very light band, from about −3.43 to −0.18 eV. The empty d shell of Rb isn't projected on, though those of Ca, Sr and Ba are. So the other atoms' figures take in part of that weight, and can read up to about a fifth higher than they would beside one of those three.", "The remaining notes are on the crystal's structure and ground state.", "The ground state's Fermi level lies about 0.2 eV above a gap of about 3.3 eV, with 1 electron between them for every 27 atoms. A functional without exact exchange, or a high symmetry, can spread out a carrier that the real crystal traps."]}, "run_times": {"this_property": ["Our DFT code, r²SCAN single point with density of states, 2 runs (27 atoms, 9×9×9 k-mesh for the density of states, spin-polarised): 3.7 min (5×5×5 k-mesh) and 4.1 min (7×7×7 k-mesh) on 16 vCPUs (Intel Xeon)."]}}